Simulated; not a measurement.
{"property": "wetting of a surface by a metal: the energies of its first pseudomorphic layers", "metal": "Rh", "substrate": "bare ZrN(100)", "series": ["Whole layers on bare ZrN(100), by the metal", "Whole layers of Rh, by the substrate"], "slab": "The slab was cut from the bulk crystal, with 8 atomic layers. The lowest 2 are held at the bulk's places. Its cell has 16 atoms. ", "method": "Plane-wave PAW DFT, with a dipole correction, a 15×15 k-mesh and 0.15 eV of Gaussian smearing, from which the energies are extrapolated to none. r²SCAN+rVV10 (cutoff 510 eV) chose the structures. PBEsol (510 eV), rev-vdW-DF2 (510 eV) and RPBE (510 eV) relaxed those again wherever they give a value, with no wider search. All are on r²SCAN+rVV10's lattice. In the DFT code each final energy had a search for lower electronic states with collinear spins, which doesn't try every magnetic order. There is no spin–orbit, zero-point or thermal term, and no vibrations were calculated. The free atom is in each method's lowest state, which needn't be the real atom's.", "search": "Each layer has one atom in the face's smallest cell. It was relaxed from several symmetric places on each of the lowest stacks so far. Each method then relaxed the best again from a shifted start with no symmetry, while the other places may be saddles. The face's smallest cell allows nothing with a longer period, such as a slightly denser or looser layer, a dislocation, a ripple, or an alloy or antiferromagnetic order within a layer, any of which could lie lower. The clean face is unreconstructed too, which favours wetting where the real one reconstructs.", "definitions": "A layer's energy is the best stack's with it less the best without it, for each atom, over the unstrained bulk metal. If the first is negative, a whole layer is lower than large islands on this bare surface, so the metal wets it in equilibrium. If it's positive, this pseudomorphic layer alone doesn't wet.", "known_errors": "This method missed our own mark against measurements. In r²SCAN+rVV10 the first layer's sign gave the observed growth in 29 of 35 pairs, and wrongly said 'wets' in 1 and 'does not wet' in 5, while guessing that metals alone are wetted gets 29. Most of the latter misses are cobalt's. Real growth needn't be in equilibrium, and no nitride or carbide was among those pairs. On twelve of their own faces, metals' layers, which should be zero, were within 0.04 eV of it (about 1% of their cohesive energies). The smallest cell can hold a layer that isn't stable. ", "layers'_energies_over_the_bulk_metal_eV": {"layer 1": {"r²SCAN+rVV10": 0.82, "PBEsol": 1.0, "rev-vdW-DF2": 0.84, "RPBE": 0.75}, "layer 2": {"r²SCAN+rVV10": 0.49, "PBEsol": 0.55, "rev-vdW-DF2": 0.54, "RPBE": 0.46}, "layer 3": {"r²SCAN+rVV10": -0.26, "PBEsol": -0.33, "rev-vdW-DF2": -0.34, "RPBE": -0.26}}, "agreement_on_the_sign": {"layer 1": "all 4 methods agree", "layer 2": "all 4 methods agree", "layer 3": "all 4 methods agree"}, "first_layer's_change_of_the_surface_energy_J_per_m2": {"r²SCAN+rVV10": 1.25, "PBEsol": 1.54, "rev-vdW-DF2": 1.29, "RPBE": 1.15}, "first_layer's_binding_against_free_atoms_eV": {"r²SCAN+rVV10": 4.97, "PBEsol": 5.67, "rev-vdW-DF2": 5.27, "RPBE": 4.23}, "free_atom's_unpaired_electrons": {"r²SCAN+rVV10": 3.0, "PBEsol": 3.0, "rev-vdW-DF2": 3.0, "RPBE": 3.0}, "bulk_metal_cohesive_energy_eV": {"r²SCAN+rVV10": 5.79, "PBEsol": 6.67, "rev-vdW-DF2": 6.11, "RPBE": 4.99}, "in_r²SCAN+rVV10": {"surface_cell_ang": [[2.693, -1.795], [1.795, 2.693]], "bulk_metal": "fcc, with a = 3.788 Å", "principal_strains_of_the_layers_percent": {"against its own fcc (100)": [20.8, 20.8], "against bcc (100) at the same volume per atom": [7.6, 7.6]}, "clean_slab": {"work_function_eV": 2.23}, "with 1 layer": {"neighbours_beneath_from_the_first_layer_up": ["1 N at 2.02 Å, and straight above N at a depth of 2.02 Å"], "top_layer's_other_places_over_this_one_eV": {"1 Zr at 2.25 Å, and straight above Zr at a depth of 2.25 Å": 0.87, "2 Zr at 2.57 Å": 0.9}, "bader_charges_from_the_first_layer_up_e": [-0.43], "Hirshfeld_moments_from_the_first_layer_up_muB": [0.47], "top_layer's_d_band_centre_within_-10_to_8_eV_of_the_Fermi_level_eV": -1.58, "work_function_eV": 4.09, "atoms_ang": ["Zr 0.000 0.000 2.000", "N 2.244 0.449 2.000", "N 0.000 0.000 4.289", "Zr 2.244 0.449 4.289", "Zr 0.000 0.000 6.585", "N 2.244 0.449 6.583", "N 0.000 0.000 8.874", "Zr 2.244 0.449 8.869", "Zr 0.000 0.000 11.176", "N 2.244 0.449 11.147", "N 0.000 0.000 13.462", "Zr 2.244 0.449 13.429", "Zr 0.000 0.000 15.722", "N 2.244 0.449 15.808", "Zr 2.244 0.449 18.182", "N 0.000 0.000 17.876", "Rh 0.000 0.000 19.894"]}, "with 2 layers": {"neighbours_beneath_from_the_first_layer_up": ["1 N at 2.10 Å, and straight above N at a depth of 2.10 Å", "4 Rh at 2.63 Å, and straight above Zr at a depth of 3.14 Å"], "bader_charges_from_the_first_layer_up_e": [-0.24, -0.11], "Hirshfeld_moments_from_the_first_layer_up_muB": [0.98, 1.44], "top_layer's_d_band_centre_within_-10_to_8_eV_of_the_Fermi_level_eV": -1.64, "work_function_eV": 4.56, "atoms_ang": ["Zr 0.000 0.000 2.000", "N 2.244 0.449 2.000", "N 0.000 0.000 4.289", "Zr 2.244 0.449 4.289", "Zr 0.000 0.000 6.590", "N 2.244 0.449 6.580", "N 0.000 0.000 8.874", "Zr 2.244 0.449 8.868", "Zr 0.000 0.000 11.167", "N 2.244 0.449 11.158", "N 0.000 0.000 13.439", "Zr 2.244 0.449 13.447", "Zr 0.000 0.000 15.712", "N 2.244 0.449 15.817", "Zr 2.244 0.449 18.150", "N 0.000 0.000 17.903", "Rh 0.000 0.000 20.002", "Rh 2.244 0.449 21.290"]}, "with 3 layers": {"neighbours_beneath_from_the_first_layer_up": ["1 N at 2.06 Å, and straight above N at a depth of 2.06 Å", "4 Rh at 2.66 Å, and straight above Zr at a depth of 3.14 Å", "1 Rh at 2.51 Å and 4 Rh at 2.57 Å, and straight above Rh at a depth of 2.51 Å"], "bader_charges_from_the_first_layer_up_e": [-0.24, -0.06, -0.07], "Hirshfeld_moments_from_the_first_layer_up_muB": [0.0, 0.0, 0.0], "top_layer's_d_band_centre_within_-10_to_8_eV_of_the_Fermi_level_eV": -1.8, "work_function_eV": 4.08, "atoms_ang": ["Zr 0.000 0.000 2.000", "N 2.244 0.449 2.000", "N 0.000 0.000 4.289", "Zr 2.244 0.449 4.289", "Zr 0.000 0.000 6.587", "N 2.244 0.449 6.581", "N 0.000 0.000 8.873", "Zr 2.244 0.448 8.868", "Zr 0.000 0.000 11.171", "N 2.244 0.448 11.150", "N 0.000 -0.001 13.453", "Zr 2.244 0.448 13.434", "Zr 0.000 -0.001 15.718", "N 2.244 0.448 15.805", "Zr 2.244 0.449 18.167", "N 0.000 0.000 17.892", "Rh 0.000 0.000 19.952", "Rh 2.244 0.448 21.303", "Rh 4.488 0.897 22.461"]}}, "run_times": ["r²SCAN+rVV10 relaxation of a clean slab (16 atoms): 335 s on 16 vCPUs (Intel Xeon).", "r²SCAN+rVV10 relaxation of whole layers, with the search for lower states, in the DFT code, 8 runs (17 to 19 atoms): 207 to 2,636 s each on 16 vCPUs (AMD EPYC, Intel Xeon).", "r²SCAN+rVV10 relaxation of whole layers from a shifted start, with no symmetry, in the DFT code, 7 runs (17 to 19 atoms): 142 to 568 s each on 16 vCPUs (AMD EPYC, Intel Xeon).", "PBEsol relaxation of a clean slab (16 atoms): 60 s on 16 vCPUs (Intel Xeon).", "PBEsol relaxation of whole layers, with the search for lower states, in the DFT code, 3 runs (17 to 19 atoms): 75 to 177 s each on 16 vCPUs (AMD EPYC).", "PBEsol relaxation of whole layers from a shifted start, with no symmetry, in the DFT code, 3 runs (17 to 19 atoms): 56 to 145 s each on 16 vCPUs (AMD EPYC, Intel Xeon).", "rev-vdW-DF2 relaxation of a clean slab (16 atoms): 21 s on 16 vCPUs (AMD EPYC).", "rev-vdW-DF2 relaxation of whole layers, with the search for lower states, in the DFT code, 3 runs (17 to 19 atoms): 106 to 563 s each on 16 vCPUs (AMD EPYC, Intel Xeon).", "rev-vdW-DF2 relaxation of whole layers from a shifted start, with no symmetry, in the DFT code, 3 runs (17 to 19 atoms): 93 to 245 s each on 16 vCPUs (Intel Xeon).", "RPBE relaxation of a clean slab (16 atoms): 52 s on 16 vCPUs (Intel Xeon).", "RPBE relaxation of whole layers, with the search for lower states, in the DFT code, 3 runs (17 to 19 atoms): 103 to 527 s each on 16 vCPUs (AMD EPYC, Intel Xeon).", "RPBE relaxation of whole layers from a shifted start, with no symmetry, in the DFT code, 3 runs (17 to 19 atoms): 75 to 393 s each on 16 vCPUs (AMD EPYC, Intel Xeon).", "r²SCAN+rVV10 single point of a clean slab, with the search for lower states, in the DFT code (16 atoms): 161 s on 16 vCPUs (AMD EPYC).", "r²SCAN+rVV10 states of a free atom in the DFT code (1 atoms): 51 s on 8 vCPUs (AMD EPYC).", "r²SCAN+rVV10 relaxation of a bulk metal in the DFT code (1 atoms): 11 s on 8 vCPUs (AMD EPYC).", "PBEsol single point of a clean slab, with the search for lower states, in the DFT code (16 atoms): 219 s on 16 vCPUs (Intel Xeon).", "PBEsol states of a free atom in the DFT code (1 atoms): 18 s on 8 vCPUs (AMD EPYC).", "PBEsol relaxation of a bulk metal in the DFT code (1 atoms): 8 s on 8 vCPUs (AMD EPYC).", "rev-vdW-DF2 single point of a clean slab, with the search for lower states, in the DFT code (16 atoms): 340 s on 16 vCPUs (Intel Xeon).", "rev-vdW-DF2 states of a free atom in the DFT code (1 atoms): 38 s on 8 vCPUs (AMD EPYC).", "rev-vdW-DF2 relaxation of a bulk metal in the DFT code (1 atoms): 8 s on 8 vCPUs (AMD EPYC).", "RPBE single point of a clean slab, with the search for lower states, in the DFT code (16 atoms): 247 s on 16 vCPUs (Intel Xeon).", "RPBE states of a free atom in the DFT code (1 atoms): 24 s on 8 vCPUs (AMD EPYC).", "RPBE relaxation of a bulk metal in the DFT code (1 atoms): 8 s on 8 vCPUs (AMD EPYC)."]}